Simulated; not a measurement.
{"formula": "Y2Mn3Al9", "space_group": "Cmcm", "property": "Bader charges", "method": {"name": "r²SCAN, with Bader's analysis of the density", "program": "our DFT code", "known_error": "In our tests on over 100 crystals, our DFT code's and VASP's mean charges of an element differed by 0.01 e in the median, and by about 0.3 e at most, in perchlorates, where our DFT code's match a calculation with all the electrons."}, "notes": ["Sites are numbered by element in the order of the structure's list, and are given only where an element's atoms differ by 0.05 e or more.", "A Bader charge is not an oxidation state: in a salt it's usually smaller, and in an alloy it also counts how the atoms share the space.", "Our own script averages the atoms' charges, and gives any maximum of the density on a bond between two like atoms of a non-metal or metalloid to those atoms.", "Electrons between the atoms, as in an electride, count as an atom's unless the density has a maximum there.", "The remaining notes are on the crystal's structure and ground state.", "r²SCAN can give a metal moments that are too large, or that the real one lacks, and can choose the wrong order."], "structure": {"cell": {"a": 13.04, "b": 7.634, "c": 9.563}, "sites": [["Y", "8g", 0.1613, 0.1675, 0.25], ["Mn", "4a", 0, 0, 0], ["Mn", "8e", 0.325, 0, 0], ["Al", "4c", 0, 0.8692, 0.25], ["Al", "8f", 0, 0.3398, 0.0537], ["Al", "8g", 0.1059, 0.5547, 0.25], ["Al", "16h", 0.1643, 0.1714, 0.5773]], "relaxed_in": "r²SCAN", "starting_structure": "a guess, made by putting other elements into another crystal's structure, and relaxing or resizing it with learned potentials"}, "values": {"mean_charges_e": {"Y": 1.5, "Mn": -1.46, "Al": 0.16}, "charges_of_unlike_sites_e": {"Mn1": -1.41, "Mn2": -1.49, "Al1": 0.04, "Al2": 0.21, "Al3": 0.13, "Al4": 0.17}, "mean_basin_volumes_Å3": {"Y": 15.8, "Mn": 21.5, "Al": 15.8}}, "ground_state": {"method": "r²SCAN", "program": "our DFT code", "energy_above_hull_meV_per_atom": 36, "magnetic_order": "ferromagnetic"}, "run_times": {"this_property": ["Our DFT code, r²SCAN single point with Bader charges (28 atoms, 192 k-points, spin-polarised): 98 s on 16 vCPUs (AMD EPYC)."]}}